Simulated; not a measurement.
{"property": "ideal tensile strength", "host": "GaP", "host_structure": "wurtzite", "load": "tension along [1 0 -1 0]", "series": ["Ideal strengths of wurtzite GaP", "The ideal strength of wurtzite crystals in tension along [1 0 -1 0]"], "definition": "The crystal is stretched along [1 0 -1 0], which is z, with its atoms and the other five stresses relaxed. The x axis is along [-1 2 -1 0]. The ideal strength is the first peak of the true stress against the engineering strain, along a path that keeps the cell's periodicity and the symmetry that the load leaves. It is an upper bound for a crystal with no defects, and real ones usually fail far below it.", "method": "r²SCAN, PBEsol and RPBE each relaxed the crystal and followed its own path, in VASP 6.6.1 (a patched build), in a cell of 4 atoms with 1,536 k-points and Gaussian smearing of 0.1 eV. All values are from plane waves to 600 eV and the PAW datasets Ga_h and P_h. Stresses were corrected for the basis's Pulay stress. An optimiser of ours relaxed whatever the load's symmetry leaves free, until what was left should change the stress by about 1% or 0.02 GPa, though a point, even the peak, can be some 6% high where the crystal is about to give way. The highest point was then nudged, within that symmetry, and relaxed again more tightly. A fall of under 2% or 0.03 GPa isn't counted as a peak. The peak is the highest calculated point, so its strain can be off by half a step, and its stress can be about 2% low. HSE06 is a single point at r²SCAN's peak, on 81 k-points. Its stress is the slope of its energy along that path, with r²SCAN's change to the finer mesh added, so it only estimates its own peak. The runs had no spin, and at the highest stress a start from parallel moments found no lower state. r²SCAN's path was tested near its highest stress, and further back if it was unstable there. The test took the phonons by finite displacements (Phonopy), at the 8 wavevectors of a supercell of 32 atoms with 32 k-points, and long waves in every direction from the elastic constants under that stress. It misses instabilities at other wavevectors, and any that has healed by that strain. Wavevectors are in the conventional cell's reciprocal vectors. Gaps are those on the k-mesh. There is no spin–orbit coupling, zero-point motion or temperature.", "known_errors": "On the cases calculated so far, the main method missed its check against published measurements, most of them taken from abstracts or at second hand: the limit in tension should be at least the strength of the best whiskers, nanowires and sheets, and was 2.4 times that at the median of 31 axes. But it was over 10% below in 5, mostly fcc metals along [1 1 0], whose measurements are themselves doubtful. Over all, the order was right in 84% of the pairs whose measurements differ by over 30%. In a sample of cases, a finer k-mesh with less smearing moved most peaks by under 1%, but several metals' by up to 7%. Where a curve pauses, the mesh can also decide whether that pause counts as the first peak, and so change the value severalfold. Single points in a second code, our DFT code, on the same structures gave most peak stresses within 2%, and all over 1 GPa within 6%. Where PBEsol's peak was estimated in the same way as HSE06's, as a test, it missed that functional's own by 1% at the median, but by over 10% in a few cases.", "peak_stress_GPa": {"r2SCAN": 16.5, "PBEsol": 16.0, "RPBE": 12.8, "HSE06": 16.7}, "agreement": "The methods span 3.9 GPa, or 25% of their mean size.", "strain_at_the_peak_percent": {"r2SCAN": 17.5, "PBEsol": 17.5, "RPBE": 15.0}, "how_the_path_ends": {"r2SCAN, PBEsol and RPBE": "The stress passes through a smooth peak."}, "earlier_instability": "In r²SCAN no tested phonon or long wave is clearly unstable at a strain of 15.0%, where the stress is 99% of its highest.", "peak_stress_over_modulus_under_this_load_r2SCAN": 0.11, "unstrained_crystal": {"space_group": "P6_3mc (186)", "conventional_cell_to_which_the_indices_refer": {"r2SCAN": {"a_ang": 3.843, "c_ang": 6.337, "gamma": 120.0}, "PBEsol": {"a_ang": 3.835, "c_ang": 6.322, "gamma": 120.0}, "RPBE": {"a_ang": 3.917, "c_ang": 6.45, "gamma": 120.0}}, "modulus_under_this_load_from_the_elastic_constants_r2SCAN_GPa": 150, "the_same_from_a_parabola_through_the_path's_first_three_points_r2SCAN_GPa": 153, "structure_r2SCAN": {"cell_ang": [[-1.921, 0.0, 3.328], [3.843, 0.0, 0.0], [0.0, 6.337, 0.0]], "atoms_ang": ["Ga 1.921 0.010 1.109", "Ga 0.000 3.179 2.219", "P 1.921 2.379 1.109", "P 0.000 5.547 2.219"]}}, "path_r2SCAN": {"columns": ["strain_percent", "stress_GPa", "energy_meV_per_atom", "volume_change_percent", "strain_along_x_percent", "strain_along_y_percent", "the_Ga–P_bond_that_stretches_most_ang", "gap_eV"], "rows": ["0.0 | 0.0 | 0.0 | 0.0 | 0.0 | 0.0 | 2.358 | 1.72", "1.0 | 1.51 | 0.9 | 0.6 | -0.3 | -0.1 | 2.37 | 1.61", "2.5 | 3.67 | 5.8 | 1.5 | -0.6 | -0.3 | 2.388 | 1.43", "5.0 | 7.16 | 22.7 | 3.1 | -1.2 | -0.7 | 2.423 | 1.11", "7.5 | 10.2 | 49.6 | 4.7 | -1.7 | -1.0 | 2.461 | 0.77", "10.0 | 12.9 | 85.1 | 6.4 | -2.0 | -1.3 | 2.505 | 0.45", "12.5 | 15.0 | 127.7 | 8.1 | -2.3 | -1.6 | 2.558 | 0.17", "15.0 | 16.3 | 175.1 | 9.9 | -2.4 | -2.0 | 2.624 | 0.0", "17.5 | 16.5 | 224.9 | 11.8 | -2.6 | -2.3 | 2.712 | 0.0", "18.1 | 16.5 | 237.6 | 12.4 | -2.6 | -2.4 | 2.735 | 0.0", "18.8 | 16.3 | 249.6 | 12.9 | -2.6 | -2.4 | 2.762 | 0.0", "19.4 | 16.0 | 261.8 | 13.5 | -2.6 | -2.4 | 2.791 | 0.04", "20.0 | 15.1 | 273.2 | 14.2 | -2.5 | -2.4 | 2.837 | 0.17"]}, "tests_of_stability_r2SCAN": {"columns": ["strain_percent", "lowest_phonon", "stiffness_of_the_softest_long_wave_GPa"], "rows": ["15.0 | 1.95 THz at q = (0, 0, 0.5) | 21.7"]}, "path_PBEsol_strain_percent_and_stress_GPa": "0.0 0.02; 1.0 1.41; 2.5 3.43; 5.0 6.66; 7.5 9.58; 10.0 12.1; 12.5 14.1; 15.0 15.4; 17.5 16.0; 20.0 15.6", "path_RPBE_strain_percent_and_stress_GPa": "0.0 0.0; 1.0 1.26; 2.5 3.1; 5.0 5.96; 7.5 8.46; 10.0 10.5; 12.5 12.0; 15.0 12.8; 16.2 12.8; 16.9 12.7; 17.5 12.3", "at_the_highest_stress_r2SCAN": {"space_group": "Cmc2_1 (36)", "stresses_xx_yy_zz_yz_xz_xy_GPa_tension_positive": [-0.02, -0.03, 16.5, 0.0, 0.0, 0.0], "bonds_in_the_cell_with_their_lengths_unstrained_and_here_ang": ["2 Ga–P: 2.36 to 2.71", "4 Ga–P: 2.36 to 2.40", "2 Ga–P: 2.37 to 2.36"], "structure": {"cell_ang": [[-1.872, 0.0, 3.91], [3.743, 0.0, 0.0], [0.0, 6.192, 0.0]], "atoms_ang": ["Ga 1.872 -0.009 1.425", "Ga 0.000 3.087 2.485", "P 1.872 2.343 1.183", "P 0.000 5.439 2.727"]}}, "gaps_there_on_HSE06's_mesh_eV": {"HSE06": 0.3, "r2SCAN": 0.04}, "run_times": ["r²SCAN relaxation of the crystal, in VASP (4 atoms): 347 s on 16 vCPUs (AMD EPYC).", "r²SCAN relaxations along the path, in VASP, 3 runs (4 atoms): 456 to 1,272 s each on 16 vCPUs (AMD EPYC).", "r²SCAN single point at the peak, and a trial of moments, in VASP (4 atoms): 474 s on 16 vCPUs (AMD EPYC).", "HSE06 single point at the peak, in VASP (4 atoms): 233 s on 32 vCPUs (Intel Xeon).", "r²SCAN single point at the peak, in VASP (4 atoms): 38 s on 16 vCPUs (AMD EPYC).", "r²SCAN phonons and stiffness of the unstrained crystal, in VASP (32 atoms): 7,972 s on 32 vCPUs (Intel Xeon).", "r²SCAN phonons and stiffness of the strained crystal, in VASP (32 atoms): 14,278 s on 32 vCPUs (Intel Xeon).", "PBEsol relaxation of the crystal, in VASP (4 atoms): 39 s on 16 vCPUs (AMD EPYC).", "PBEsol relaxations along the path, in VASP (4 atoms): 481 s on 16 vCPUs (AMD EPYC).", "RPBE relaxation of the crystal, in VASP (4 atoms): 53 s on 16 vCPUs (AMD EPYC).", "RPBE relaxations along the path, in VASP (4 atoms): 696 s on 16 vCPUs (AMD EPYC)."]}